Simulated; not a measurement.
{"formula": "Pd16SbP5", "space_group": "P-1", "property": "Bader charges", "method": {"name": "r²SCAN, with Bader's analysis of the density", "program": "our DFT code", "known_error": "In our tests on over 100 crystals, our DFT code's and VASP's mean charges of an element differed by 0.01 e in the median, and by about 0.3 e at most, in perchlorates, where our DFT code's match a calculation with all the electrons."}, "notes": ["Sites are numbered by element in the order of the structure's list, and are given only where an element's atoms differ by 0.05 e or more.", "A Bader charge is not an oxidation state: in a salt it's usually smaller, and in an alloy it also counts how the atoms share the space.", "Our own script averages the atoms' charges, and gives any maximum of the density on a bond between two like atoms of a non-metal or metalloid to those atoms.", "Electrons between the atoms, as in an electride, count as an atom's unless the density has a maximum there.", "The values leave out spin–orbit coupling."], "values": {"mean_charges_e": {"Pd": -0.05, "Sb": 0.58, "P": 0.04}, "charges_of_unlike_sites_e": {"Pd1": -0.04, "Pd2": -0.05, "Pd3": -0.09, "Pd4": -0.04, "Pd5": -0.06, "Pd6": -0.09, "Pd7": -0.03, "Pd8": 0.0, "P1": -0.01, "P2": 0.1, "P3": 0.0}, "mean_basin_volumes_Å3": {"Pd": 15.4, "Sb": 16.8, "P": 12.8}}, "structure": {"cell": {"a": 7.4, "b": 7.381, "c": 7.432, "alpha": 79.84, "beta": 67.99, "gamma": 60.22}, "sites": [["Pd", "2i", 0.0657, 0.6365, 0.2419], ["Pd", "2i", 0.0543, 0.6366, 0.8563], ["Pd", "2i", 0.1769, 0.9361, 0.619], ["Pd", "2i", 0.2401, 0.2182, 0.3417], ["Pd", "2i", 0.3077, 0.8376, 0.2132], ["Pd", "2i", 0.3353, 0.0882, 0.853], ["Pd", "2i", 0.3977, 0.366, 0.558], ["Pd", "2i", 0.439, 0.6345, 0.8547], ["Sb", "1a", 0, 0, 0], ["P", "1f", 0.5, 0, 0.5], ["P", "2i", 0.1403, 0.6872, 0.5006], ["P", "2i", 0.3201, 0.3607, 0.0019]], "relaxed_in": "r²SCAN", "starting_structure": "a guess, made by putting other elements into another crystal's structure, and relaxing or resizing it with learned potentials"}, "ground_state": {"method": "r²SCAN", "program": "our DFT code", "energy_above_hull_meV_per_atom": 24, "magnetic_order": "none"}, "run_times": {"this_property": ["Our DFT code, r²SCAN single point with Bader charges (22 atoms, 336 k-points): 87 s on 16 vCPUs (Intel Xeon)."]}}